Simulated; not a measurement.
{"material": "Pm-3m AuZn(110) on P-3m1 HfS₂(0001)", "family": "metals on semiconductors and insulators", "design": {"substrate": "HfS2", "film": "AuZn", "fit": 1}, "method": "One abrupt interface between two stoichiometric slabs in vacuum, at 0 K, with the film strained to the substrate. Indices are on the axes of each space group's standard setting. Each crystal was relaxed beforehand in r²SCAN+rVV10 in VASP. The learned potential PET-MAD ranked its faces and endings, and with D3 chose the arrangement, and but for magnetic metals and some other magnets set the film's thinning and inner displacements and each slab's far face, which DFT holds as they are. r²SCAN+rVV10 in our DFT code (PAW, 480 eV, dipole correction) relaxed up to 6 Å on each side of the interface, and the same atoms of each slab alone, for up to three pairs of endings. The values are those of the pair with the highest work of separation less the cost of its two cuts, which is the potential's less what the bare slabs gain in DFT. Band edges are those of the unstrained bulk crystals in HSE06, plus any spin–orbit shift from r²SCAN in VASP, lined up by the atoms' potentials in each slab's middle, and followed to the interface along any field there.", "check_against_measurements": {"summary": "The barriers were compared with published measurements on 249 pairs, whatever face was measured and with a pair's two barriers related by its measured gap, and were 0.45 eV off for electrons and 0.53 for holes (root mean square), with the largest misses on wide gaps. Their differences between two substrates under one metal beat predicting none, though for electrons only narrowly without the gaps of over 5 eV, but those between two metals on one substrate didn't: they were 0.44 eV off against 0.38, though 70% of those measured at 0.2 eV or more had the right sign. The works were compared with those of 62 pairs, mostly from liquid drops on ceramics or glass and then raised by 28% (the median by which the solid metals' calculated surface energies exceed their liquids' measured surface tensions), and were 0.76 J/m² too high on average, most of all on nitrides, SiC and diamond, and their differences were worse than predicting none (1.04 against 0.54 J/m²). The dipole is unchecked. Where two metals' barriers were calculated to differ by 0.65 eV or more, the measured difference was typically a third of that, so a ranking of metals is the calculation's, and may not hold in real contacts. The 25 electron barriers that were calculated at 0.6 eV or less, with 1.5 eV or more for holes, were 0.5 eV too low on average. About a fifth of the library was added after this comparison: most of its magnets, ordered alloys and semimetals, every crystal of over 24 atoms, and those with Pr, Nd or a noble gas. Eleven electron barriers with those metals, seven of them Cr's, were then 0.77 eV off, or 0.43 without Cr on BN, which was 2.2 eV too low. Three more were stopped unfinished.", "properties": {"electron barrier": {"bar": "missed, with an error in a change of substrate of 0.63 eV, against a bar of 0.40 and 1.31 for predicting no change", "least_change_taken_as_resolved": "0.65 eV"}, "hole barrier": {"bar": "missed, with an error in a change of substrate of 0.80 eV, against a bar of 0.40 and 1.71 for predicting no change", "least_change_taken_as_resolved": "0.8 eV"}}, "failed": {"a barrier's change between two metals on one substrate": "an error of 0.44 eV, against a bar of 0.40 and 0.38 for predicting no change", "work of separation": "an error in a change of 1.04 J/m², against a bar of 0.45 and 0.54 for predicting no change"}}, "warnings": ["Nothing tests how far the two crystals would react in time, or whether this interface could be grown. Other faces, endings or oxygen contents can give very different values."], "caution": "Some of these results are doubtful; see the notes after them.", "substrate": {"formula": "HfS2", "space_group": "P-3m1", "lattice_lengths_A": [3.63, 3.63, 5.885], "face": "(0001)", "cells_in_the_ending": 1, "outer_planes_before_relaxing": "S, Hf at 1.4 Å, S at 2.9 Å", "on_the_relaxed_bare_face": "each element's outermost atom lies at a depth of 0.0 Å for S and 1.4 Å for Hf", "hse06_gap_eV": 1.85, "r2scan_rvv10_gap_without_spin_orbit_coupling_eV": 1.33, "spin_orbit_coupling_included": true, "bare_ionisation_energy_eV": 6.81, "bare_electron_affinity_eV": 4.96}, "film": {"formula": "AuZn", "space_group": "Pm-3m", "lattice_lengths_A": [3.14, 3.14, 3.14], "face": "(110)", "cells_in_the_ending": 1, "outer_planes_before_relaxing": "AuZn, AuZn at 2.2 Å", "on_the_relaxed_bare_face": "each element's outermost atom lies at a depth of 0.0 Å for Zn and 0.1 Å for Au", "note": "The lattice lengths are the unstrained crystal's, and the bare levels the strained film's.", "bare_work_function_eV": 4.9}, "fit": "4 cells of AuZn(110) on 5 of HfS₂(0001), with [001] along [1-100], in 57.1 Å² and 108 atoms; the film is strained by +2.2% and +0.1% in the plane and −0.6% along its normal", "values": {"electron_barrier_eV": 0.23, "hole_barrier_eV": 1.61, "work_of_separation_J_per_m2": 0.54, "shortest_distance_across_A": 2.46, "interface_dipole_eV": -0.3}, "standard_errors": {"electron_barrier_eV": 0.2, "hole_barrier_eV": 0.2, "interface_dipole_eV": 0.2}, "definitions": {"electron_barrier_eV": "The substrate's conduction edge less the Fermi level.", "hole_barrier_eV": "The Fermi level less the substrate's valence edge.", "work_of_separation_J_per_m2": "The energy to part the interface into two relaxed slabs, with the film still strained.", "shortest_distance_across_A": "The shortest distance between an atom of the substrate and one of the film.", "interface_dipole_eV": "How far joining raises the film's levels against the substrate's, from where a common vacuum level puts them.", "standard_errors": "Rough allowances for tied endings, a field in a slab, charge in r²SCAN's bands or a semimetal's gap on the k-mesh. They aren't statistical, and leave out the method's own error."}, "search": ["the learned potential PET-MAD, with D3's dispersion, relaxed 32 placings, and has a work of separation of 0.68 J/m² for this one", "HfS₂ ends, before relaxing and in one cell of its face, in S, Hf at 1.4 Å, S at 2.9 Å", "AuZn ends, before relaxing and in one cell of its face, in AuZn, AuZn at 2.2 Å"], "other_endings": [], "bonding": "shortest distance across 2.46 Å (Zn–S, the film's atom first); contacts within 1.17 times their covalent radii and 0.7 Å of both atoms' shortest: Zn–S 5.3 per nm² at 2.46–2.57 Å", "structure": {"cell_A": [[0.0, 6.287, 0.0], [-9.075, -3.144, 0.0], [0.0, 0.0, 48.0]], "symbols": "S Hf S S Hf S S Hf S S Hf S S Hf S S Hf S S Hf S S Hf S S Hf S S Hf S S Hf S S Hf S S Hf S S Hf S S Hf S S Hf S S Hf S S Hf S S Hf S S Hf S Au Zn Au Zn Au Zn Au Zn Au Zn Au Zn Au Zn Au Zn Au Zn Au Zn Au Zn Au Zn Au Zn Au Zn Au Zn Au Zn Au Zn Au Zn Au Zn Au Zn Au Zn Au Zn Au Zn Au Zn", "substrate_atoms": 60, "positions_from_the_learned_potential_A": [[-5.45, 1.04, 6.93], [-7.27, -0.01, 8.36], [-7.26, 2.09, 9.8], [-5.44, 1.05, 12.81], [-7.26, 0.0, 14.24], [-7.26, 2.1, 15.68], [-5.44, 1.05, 18.69], [-7.26, 0.0, 20.13], [-7.26, 2.1, 21.57], [-5.45, 1.04, 24.5], [-7.28, 0.0, 25.89], [-7.21, 2.09, 27.42], [-1.82, 1.04, 6.93], [-3.64, -0.01, 8.36], [-3.63, 2.09, 9.8], [-1.81, 1.05, 12.81], [-3.63, 0.0, 14.24], [-3.63, 2.1, 15.68], [-1.81, 1.05, 18.69], [-3.63, 0.0, 20.13], [-3.63, 2.1, 21.57], [-1.82, 1.02, 24.52], [-3.65, 0.01, 25.94], [-3.63, 2.11, 27.38], [-3.63, 4.18, 6.93], [-5.45, 3.13, 8.36], [-5.45, -1.06, 9.8], [-3.63, 4.19, 12.81], [-5.44, 3.14, 14.24], [-5.44, -1.05, 15.68], [-3.63, 4.19, 18.69], [-5.44, 3.14, 20.13], [-5.44, -1.05, 21.57], [-3.63, 4.22, 24.5], [-5.44, 3.14, 25.89], [-5.5, -1.06, 27.42], [-7.26, -2.1, 6.93], [-0.01, 6.27, 8.36], [-0.0, 2.09, 9.8], [-7.26, -2.1, 12.81], [0.0, 0.0, 14.24], [-0.0, 2.1, 15.68], [-7.26, -2.1, 18.69], [0.0, 0.0, 20.13], [-0.0, 2.1, 21.57], [-7.27, -2.1, 24.5], [-9.07, -3.13, 25.94], [-0.02, 2.11, 27.38], [-0.0, 4.18, 6.93], [-1.82, 3.13, 8.36], [-1.82, 5.23, 9.8], [-0.0, 4.19, 12.81], [-1.81, 3.14, 14.24], [-1.81, 5.24, 15.68], [-0.0, 4.19, 18.69], [-1.81, 3.14, 20.13], [-1.81, 5.24, 21.57], [-0.01, 4.22, 24.5], [-1.82, 3.13, 25.9], [-1.82, 5.23, 27.42], [-1.58, 3.62, 41.0], [-3.84, 2.05, 41.07], [-3.84, 3.62, 38.8], [-1.57, 2.05, 38.84], [-1.57, 3.62, 36.64], [-3.84, 2.05, 36.64], [-3.78, 3.64, 34.49], [-1.5, 2.04, 34.44], [-1.81, 3.66, 32.28], [-4.09, 2.05, 32.38], [-4.09, 3.59, 30.23], [-1.86, 2.05, 30.09], [-6.11, 0.48, 41.0], [-8.38, -1.1, 41.07], [-8.38, 0.48, 38.8], [-6.11, -1.09, 38.84], [-6.11, 0.48, 36.64], [-8.38, -1.09, 36.64], [-8.3, 0.49, 34.48], [-6.05, -1.09, 34.41], [-6.37, 0.47, 32.19], [-8.64, -1.1, 32.39], [-8.67, 0.43, 30.23], [-6.32, -1.1, 29.92], [-1.58, 0.48, 41.0], [-3.84, -1.1, 41.07], [-3.84, 0.48, 38.8], [-1.57, 5.19, 38.84], [-1.57, 0.48, 36.64], [-3.84, -1.09, 36.64], [-3.77, 0.46, 34.49], [-1.48, 5.2, 34.46], [-1.82, 0.42, 32.24], [-4.11, -1.09, 32.32], [-4.12, 0.53, 30.23], [-1.84, 5.18, 29.92], [-6.11, 3.62, 41.0], [-8.38, 2.05, 41.07], [-8.38, -2.67, 38.8], [-6.11, 2.05, 38.84], [-6.11, 3.62, 36.64], [-8.38, 2.05, 36.64], [-8.28, -2.68, 34.48], [-6.03, 2.05, 34.41], [-6.35, 3.62, 32.18], [-8.61, 2.06, 32.31], [-8.65, -2.6, 30.22], [-6.46, 2.04, 29.92]], "relaxed_positions_A": [[-5.45, 1.04, 6.93], [-7.27, -0.01, 8.36], [-7.26, 2.09, 9.8], [-5.44, 1.05, 12.81], [-7.26, 0.0, 14.24], [-7.26, 2.1, 15.68], [-5.44, 1.05, 18.69], [-7.26, 0.0, 20.13], [-7.26, 2.1, 21.57], [-5.45, 1.03, 24.53], [-7.28, -0.01, 25.93], [-7.22, 2.08, 27.46], [-1.82, 1.04, 6.93], [-3.64, -0.01, 8.36], [-3.63, 2.09, 9.8], [-1.81, 1.05, 12.81], [-3.63, 0.0, 14.24], [-3.63, 2.1, 15.68], [-1.81, 1.05, 18.69], [-3.63, 0.0, 20.13], [-3.63, 2.1, 21.57], [-1.82, 1.02, 24.54], [-3.65, 0.01, 25.98], [-3.63, 2.11, 27.42], [-3.63, 4.18, 6.93], [-5.45, 3.13, 8.36], [-5.45, -1.06, 9.8], [-3.63, 4.19, 12.81], [-5.44, 3.14, 14.24], [-5.44, -1.05, 15.68], [-3.63, 4.19, 18.69], [-5.44, 3.14, 20.13], [-5.44, -1.05, 21.57], [-3.64, 4.21, 24.54], [-5.44, 3.13, 25.93], [-5.5, -1.06, 27.46], [-7.26, -2.1, 6.93], [-0.01, 6.27, 8.36], [-0.0, 2.09, 9.8], [-7.26, -2.1, 12.81], [0.0, 0.0, 14.24], [0.0, 2.1, 15.68], [-7.26, -2.1, 18.69], [0.0, 0.0, 20.13], [0.0, 2.1, 21.57], [-7.27, -2.11, 24.53], [-9.07, -3.13, 25.98], [-0.02, 2.11, 27.42], [-0.0, 4.18, 6.93], [-1.82, 3.13, 8.36], [-1.82, 5.23, 9.8], [0.0, 4.19, 12.81], [-1.81, 3.14, 14.24], [-1.81, 5.24, 15.68], [0.0, 4.19, 18.69], [-1.81, 3.14, 20.13], [-1.81, 5.24, 21.57], [-0.01, 4.21, 24.54], [-1.82, 3.12, 25.93], [-1.82, 5.22, 27.46], [-1.58, 3.62, 41.01], [-3.85, 2.05, 41.08], [-3.84, 3.63, 38.81], [-1.57, 2.05, 38.84], [-1.57, 3.62, 36.65], [-3.84, 2.05, 36.65], [-3.72, 3.64, 34.51], [-1.47, 2.03, 34.43], [-1.84, 3.66, 32.25], [-4.11, 2.05, 32.39], [-4.1, 3.59, 30.25], [-1.86, 2.06, 30.06], [-6.11, 0.48, 41.01], [-8.38, -1.09, 41.08], [-8.38, 0.48, 38.81], [-6.11, -1.09, 38.84], [-6.11, 0.48, 36.65], [-8.38, -1.09, 36.65], [-8.25, 0.49, 34.5], [-6.01, -1.1, 34.39], [-6.4, 0.48, 32.15], [-8.67, -1.1, 32.39], [-8.68, 0.44, 30.24], [-6.33, -1.1, 29.9], [-1.58, 0.48, 41.01], [-3.85, -1.09, 41.08], [-3.84, 0.48, 38.81], [-1.57, 5.2, 38.84], [-1.57, 0.48, 36.65], [-3.84, -1.09, 36.65], [-3.74, 0.47, 34.52], [-1.44, 5.21, 34.44], [-1.85, 0.43, 32.2], [-4.14, -1.08, 32.33], [-4.13, 0.53, 30.23], [-1.86, 5.18, 29.92], [-6.11, 3.62, 41.01], [-8.38, 2.05, 41.08], [-8.38, -2.66, 38.81], [-6.11, 2.05, 38.84], [-6.11, 3.62, 36.65], [-8.38, 2.05, 36.65], [-8.22, -2.67, 34.51], [-5.99, 2.05, 34.4], [-6.38, 3.62, 32.14], [-8.64, 2.07, 32.32], [-8.67, -2.6, 30.22], [-6.46, 2.05, 29.89]], "largest_force_eV_per_A": 0.013}, "notes_on_the_results": {"known_limit": "Against measurements of liquid metals on crystals with a gap, this method's works of separation did worse than predicting no change. They are those of ideal, clean faces, and can be many times the measured ones, above all on diamond, SiC and nitrides. ", "warnings": ["The Fermi level has reached r²SCAN's own conduction band, whose carriers hold it back, so the barriers are less sure. The edges are read just behind the relaxed atoms.", "In the joined cell, through much of the slab of AuZn, some distances between neighbours have changed by about 0.4 Å beyond any strain, so it may no longer have the structure that is named."]}, "run_times": ["structure search with the learned potential PET-MAD and D3 (108 atoms): 84 s on 16 vCPUs (AMD EPYC).", "r²SCAN+rVV10 potentials and edges of a bulk crystal in our DFT code (3 atoms): 5 s on 16 vCPUs (AMD EPYC).", "HSE06 band edges of a bulk crystal in our DFT code (3 atoms): 8 s on 16 vCPUs (AMD EPYC).", "r²SCAN+rVV10 relaxation of a slab in our DFT code, 3 runs (48 to 108 atoms): 33 to 578 s each on 16 vCPUs (AMD EPYC, Intel Xeon).", "r²SCAN+rVV10 single point of a slab in our DFT code, 3 runs (48 to 108 atoms): 62 to 578 s each on 16 vCPUs (AMD EPYC, Intel Xeon)."]}